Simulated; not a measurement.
{"formula": "Fr2KAs", "space_group": "P6_3/mmc", "property": "orbital make-up of the electronic states", "method": {"name": "r²SCAN+rVV10, with Löwdin's projections of the states", "program": "our DFT code", "known_error": "In our tests on 61 crystals, our DFT code and VASP agreed within 0.05 eV on a centre and 1 point on a share nine times in ten, but another choice of orbitals often changes a share by 10 to 60% of itself, and typically moves a centre by 0.1 eV, or by 0.3 for an early metal's d and 0.7 for a metal's p."}, "notes": ["Our DFT code projects the states on free atoms' orbitals, made orthogonal by Löwdin's method, and our own script averages over energy, so counts and shares are approximate.", "A shell's centre is the mean energy of the middle 80% of its filled states, over all its element's atoms, and its marks are the means around their 10% and 90% points. Its count includes its share of the bonds, so a formally empty shell has one too.", "Energies are from the valence-band top, and states are counted down to −17 eV. A shell may have gaps between its marks, so its centre is a mean and needn't be a level. Weight in a distant band can pull a mark far out, and the centre too.", "The shares of the highest filled and the lowest empty state are means over any states that are degenerate with them. Those within 0.3 eV can differ, since a flatter band nearby can outweigh that state.", "The values leave out spin–orbit coupling.", "The remaining notes are on the crystal's structure and ground state.", "Rough estimates, from structures that learned potentials relaxed, put some other structures of this formula higher, and DFT didn't calculate them.", "Nearly all the compounds of Fr from which the hull is built are copies of like elements' compounds, so a missing competing phase is likelier than usual."], "caution": "Some of these results are doubtful; see the notes after them.", "values": {"filled_shells": {"K 3p": {"electrons_per_atom": 6.0, "centre_eV": -14.93, "lower_mark_eV": -15.1, "upper_mark_eV": -14.9}, "As 4s": {"electrons_per_atom": 1.8, "centre_eV": -8.42, "lower_mark_eV": -9.6, "upper_mark_eV": -8.1}, "As 4p": {"electrons_per_atom": 4.7, "centre_eV": -0.35, "lower_mark_eV": -0.8, "upper_mark_eV": -0.1}}, "shares_within_0.3_eV_of_the_valence_band_top_percent": {"As 4p": 86, "the rest": 14}, "shares_within_0.3_eV_of_the_conduction_band_bottom_percent": {"As 4p": 14, "As 4s": 13, "the rest": 73}, "shares_of_the_highest_filled_state_percent": {"As 4p": 93, "the rest": 7}, "shares_of_the_lowest_empty_state_percent": {"As 4s": 16, "the rest": 84}}, "structure": {"cell": {"a": 5.903, "c": 12.011}, "sites": [["Fr", "4f", "1/3", "2/3", 0.5868], ["K", "2b", 0, 0, 0.25], ["As", "2c", "1/3", "2/3", 0.25]], "relaxed_in": "r²SCAN+rVV10", "starting_structure": "a guess, made by putting other elements into another crystal's structure, with its cell estimated from like compounds, by learned potentials and a fit to DFT's volumes"}, "ground_state": {"method": "r²SCAN+rVV10", "program": "our DFT code", "energy_above_hull_meV_per_atom": 0, "magnetic_order": "none"}, "notes_on_the_results": {"notes": ["The highest energy at which K 3p holds most of the states is −14.84 eV, and the next band begins 5.05 eV above that.", "At the conduction-band bottom the band is so light that few k-points lie near it, so the shares within 0.3 eV of it may be off by 10 points.", "The rest of the states lies in shells that aren't named, such as most elements' outer s, or in no orbital, as between the atoms. At the conduction-band bottom it is so large that the named shells are a poor description. Most metals' empty p shells aren't projected on, so their neighbours' counts and shares take in part of that weight.", "The remaining notes are on the crystal's structure and ground state.", "In r²SCAN+rVV10, a gap as narrow as this crystal's is often half the real one, or less."]}, "run_times": {"this_property": ["Our DFT code, r²SCAN+rVV10 single point with density of states (8 atoms, 147 k-points, 605-point k-mesh for the density of states): 22 s on 16 vCPUs (Intel Xeon)."]}}